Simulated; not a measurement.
{"property": "binding of a point defect to a dislocation", "host": "Ta", "host_structure": "bcc", "dislocation": "1/2⟨111⟩ screw dislocation", "burgers_vector": "1/2⟨111⟩, 2.84 Å long", "line": "⟨111⟩", "defect": "Sn in place of Ta", "series": ["Substitutes for Ta, and its vacancy, at the 1/2⟨111⟩ screw dislocation in Ta, by defect", "Sn in place of Ta at the dislocations of Ta, by dislocation", "Substitutional Sn at the 1/2⟨111⟩ screw dislocation in bcc elements, by host"], "definition": "The defect's energy in the perfect crystal less that at its best place found at the core, each over the same cell without it, so that a positive value means attraction. The defect is defined by the atoms added and removed, and may take any shape.", "cell": "A periodic cell of 405 atoms, 8.5 Å long along the line, has two straight dislocations of opposite sign. Each lies 20 Å from the nearest other, and the cell was strained to cancel its mean normal stresses across the line, which leaves shear stresses of up to 0.2 GPa. One dislocation takes the defect.", "method": "Plane-wave PAW DFT in our DFT code, at 0 K, with no vibrations or spin–orbit coupling. Every run has a cutoff of 330 eV (the middle of its fade, and below the program's default for many elements), with our DFT code's larger frozen core for Ta, and Gaussian smearing of 0.25 eV. PBEsol relaxed the structures, at its own lattice. The values in r²SCAN and RPBE are single points on those, scaled to each one's own volume. Each supercell's energy follows our DFT code's search for lower electronic states, magnetic ones included. The reference is a perfect supercell of 216 atoms with the same length along the line. Forces are under 0.02 eV/Å, with the atoms over 11 Å across the line from the defect held, on a 1×1×2 k-mesh that is shifted by a quarter step. Half-shifted meshes of 2×2×7 and 3×3×7 in the two cells, run from the same moments with no new search, change PBEsol's binding by -0.03 eV, which is added to each method's value. They also decide between places within 0.08 eV.", "search": "At the core the learned potential PET-MAD made 29 relaxations, from unlike sites and from random leaps. DFT relaxed 5 structures: the lowest of those and some sites picked for their strain or bonding. The perfect crystal was searched likewise, with 1 in DFT.", "known_errors": "This kind of calculation narrowly missed its check against measurements. r²SCAN gave 9 of 13 bindings within a factor of 1.5 (median error 18%), while H in Al, N in Fe, O in Ta and Ag in Al were 36 to 70% too weak. Differences between like cases had 13 of 16 signs right, but a median error of 53%, where 50% was allowed. That covers only the hosts Al, Fe, Ni, Cu, Ag, Ta and W. In a test with embedded-atom potentials, this cell bound a vacancy 1% more strongly in W and 7% more strongly in Fe than a cell over twice as wide. In 5 DFT repeats, a line at least half as long again changed the binding by 0.015 eV (3%) on average. In 11 random cases, a search twice as wide and from another seed changed none by over 0.03 eV (3%). On nine bindings in Al, Cu, Mo and W, eight of them in smaller cells, r²SCAN in VASP differed by 0.012 eV (2%) on average, and by at most 0.035 eV (9%). On 27 in Al, Nb and Ta it differed by 0.029 eV (4%) on average, and most for Fe, whose moments differed too: by 0.12 eV (14%) in Ta, and by 0.23 eV in Nb, where our DFT code found no binding. In 58 tests of r²SCAN, PBEsol and RPBE on small cells, these settings gave forces within 0.5% of those at 600 eV with the default cores.", "doubts": ["Some of these results are doubtful; see the notes after them."], "binding_energy_eV": {"PBEsol": 0.12, "r²SCAN": 0.12, "RPBE": 0.14}, "agreement": "All find attraction. They span 0.02 eV, or 16% of their mean size.", "by_place": {"about": "PBEsol's binding at each unlike place that it relaxed, on the relaxations' mesh, plus the finer meshes' change of the best place's binding. So the other rows can be 0.1 eV off.", "columns": ["x from the core's middle (Å)", "y", "the clean site's volume (% over the crystal's)", "nearest atoms", "binding (eV)"], "rows": [[2.6, 1.5, 0.6, "12 Ta at 2.83–3.26 Å", 0.12], [-0.4, 1.5, 2.5, "12 Ta at 2.82–3.27 Å", 0.01], [-9.6, -10.2, 0.1, "14 Ta at 2.88–3.31 Å", -0.04, "between the dislocations"], [-1.6, -1.0, 2.4, "12 Ta at 2.83–3.36 Å", -0.06], [-1.5, -5.6, -0.3, "14 Ta at 2.87–3.50 Å", -0.14]]}, "structures_in_PBEsol": {"about": "Of the main states. Atoms are given in Å from the guest, with z along the line, and at the core y normal to {110}. The crystal's nearest neighbours are 2.84 Å apart. A Löwdin charge depends on its basis, and suits only a comparison of the two places.", "clean_core": {"atoms_unlike_the_crystal's_by_common_neighbour_analysis_in_2.84_ang_of_line": {"other": 3}}, "at_the_core": {"ang_from_the_core's_middle": 3.0, "clean_site's_Voronoi_volume_percent_over_the_crystal's": 0.6, "nearest_atoms": "12 Ta at 2.83–3.26 Å", "ang_off_its_site": 0.11, "host_atoms_that_moved_over_0.3_bonds": 0, "Lowdin_charge_e": -0.32, "moment_added_to_the_cell_muB": 0.0, "atoms": ["Sn 0.00 0.00 0.00", "Ta 1.29 2.36 -0.87", "Ta 2.68 -0.07 0.89", "Ta -0.12 -0.09 -2.85", "Ta -0.15 -0.05 2.85", "Ta -2.86 -0.07 -0.33", "Ta -1.49 -2.44 0.36", "Ta 1.16 -2.43 -1.34", "Ta -1.51 2.23 1.35", "Ta 1.18 -2.38 1.54", "Ta -1.46 2.22 -1.53", "Ta 2.56 -0.08 -1.99", "Ta 1.23 2.26 2.00", "Ta -1.55 -2.51 -2.51", "Ta -2.95 -0.08 2.54"]}, "in_the_perfect_crystal": {"nearest_atoms": "14 Ta at 2.88–3.29 Å", "ang_off_its_site": 0.0, "host_atoms_that_moved_over_0.3_bonds": 0, "Lowdin_charge_e": -0.32, "moment_added_to_the_cell_muB": 0.0, "atoms": ["Sn 0.00 0.00 0.00", "Ta 0.00 0.00 -2.88", "Ta 0.00 0.00 2.88", "Ta -1.38 2.38 0.98", "Ta 1.38 -2.38 -0.98", "Ta -2.75 0.01 -0.97", "Ta 2.76 0.00 0.97", "Ta -1.38 -2.38 0.98", "Ta 1.38 2.38 -0.98", "Ta -1.34 -2.32 -1.89", "Ta 1.34 2.32 1.89", "Ta 1.34 -2.33 1.89", "Ta -1.34 2.33 -1.89", "Ta -2.69 0.00 1.90", "Ta 2.69 0.00 -1.90"]}}, "notes_on_the_results": {"doubts": ["The other methods borrow the main one's correction for the k-mesh. For this guest their difference from it changes between perfect supercells, so their bindings may be a tenth or more off."]}, "run_times": ["PBEsol relaxation of the host alone in the dipole's cell, with a search for lower electronic states, in our DFT code (405 atoms): 93 s on one H100.", "a search of a defect's sites and shapes, with the learned potential PET-MAD, 2 runs (216 to 405 atoms): 60 to 109 s each on 16 vCPUs (AMD EPYC).", "PBEsol relaxation of the defect in the dipole's cell, with a search for lower electronic states, in our DFT code, 5 runs (405 atoms): 75 to 89 s each on one H100.", "PBEsol single point of the host alone in the dipole's cell, on a finer mesh, in our DFT code (405 atoms): 29 s on one H200.", "PBEsol single point of the defect in the dipole's cell, on a finer mesh, in our DFT code (405 atoms): 28 s on one H100.", "r²SCAN single point of the defect in the dipole's cell, with a search for lower electronic states, in our DFT code (405 atoms): 120 s on one H100.", "r²SCAN single point of the host alone in the dipole's cell, with a search for lower electronic states, in our DFT code (405 atoms): 117 s on one H200.", "RPBE single point of the defect in the dipole's cell, with a search for lower electronic states, in our DFT code (405 atoms): 62 s on one H100.", "RPBE single point of the host alone in the dipole's cell, with a search for lower electronic states, in our DFT code (405 atoms): 63 s on one H200.", "PBEsol relaxation of the host alone in the perfect supercell, with a search for lower electronic states, in our DFT code (216 atoms): 680 s on 16 vCPUs (AMD EPYC).", "PBEsol relaxation of the defect in the perfect supercell, with a search for lower electronic states, in our DFT code (216 atoms): 3,746 s on 16 vCPUs (Intel Xeon).", "PBEsol single point of the host alone in the perfect supercell, on a finer mesh, in our DFT code (216 atoms): 20 s on one H200.", "PBEsol single point of the defect in the perfect supercell, on a finer mesh, in our DFT code (216 atoms): 19 s on one H100.", "r²SCAN single point of the defect in the perfect supercell, with a search for lower electronic states, in our DFT code (216 atoms): 40 s on one H100.", "r²SCAN single point of the host alone in the perfect supercell, with a search for lower electronic states, in our DFT code (216 atoms): 1,587 s on 16 vCPUs (AMD EPYC).", "RPBE single point of the defect in the perfect supercell, with a search for lower electronic states, in our DFT code (216 atoms): 24 s on one H100.", "RPBE single point of the host alone in the perfect supercell, with a search for lower electronic states, in our DFT code (216 atoms): 688 s on 16 vCPUs (AMD EPYC)."]}